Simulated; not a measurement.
{"property": "local vibrational modes of a defect", "host": "α-quartz SiO₂", "formula": "SiO2", "defect": "a vacancy of O paired with an interstitial H", "symbol": "v_O–H_i", "charge": "+1", "space_group_of_the_host": "P3_221", "series": ["Local modes of an interstitial H paired with another defect, in α-quartz SiO₂", "Local modes of v_O–H_i in α-quartz SiO₂, by charge", "Local modes of v_O–H_i(+1) across hosts"], "method": "Every value is calculated by DFT, and not measured, in the plane-wave PAW program VASP 6.6.1, and is in the meta-GGA r²SCAN unless it's under another method's name. The cell has 72 sites, on the lattice of r²SCAN in our DFT code, with one mean-value k-point, a cutoff of 500 eV and the PAW files H_GW, O_GW_new and Si. Its charge has a uniform background, and its forces no correction for that. Each run began with a rough one in PBEsol, from neutral atoms, whose mismatch in charge can set off a BRMIX warning there. The form and spin that it starts from were the lowest at this charge in HSE06, in a search of many sites, shapes and spins in our DFT code, on an earlier build, in which this charge is stable for some Fermi levels. That leaves out states whose carrier spreads into the host's bands. Such a search misses a lower form in about 4% of cases. r²SCAN relaxed that start, and moved the light atom (H#1) by ±0.02 Å along three axes. The other force constants began as the perfect supercell's in r²SCAN, with guessed springs for new bonds. Those that a local mode needs were then calculated, by further moves along it, until at least 95% of it lay along calculated moves. That analysis is by our own code. To compare methods, the screened hybrid HSE06 and the GGAs PBEsol and RPBE were each set to relax the defect in that cell, and to move it there along the highest of those modes, up to three (only the highest of a degenerate set), allowing for a small change in their shape. All keep that one lattice. Each method's own would change its values. A stretch's anharmonic levels solve Schrödinger's equation on r²SCAN's curve along that mode alone. That leaves out its coupling to bends, rotation and the neighbours' own motion, which matters most for H between two atoms or in a strong hydrogen bond. There is no dispersion term, spin–orbit coupling, temperature or zero-point expansion of the lattice.", "lab_check": "For modes of H, r²SCAN passed a check against 43 measured lines, mostly stretches, in Si, Ge, III–V and II–VI compounds and oxides. Taking the anharmonic fundamental where one is given, it was 3.3% off on average and 12% at worst, and its changes between defects in one host were 15% off, with the right sign in all 61 that were over 3%. Ten of those stretches have only a harmonic value, which was 5% too high on average. With the same anharmonic shifts, HSE06 was about 4% off (mostly too high), PBEsol 6% (mostly too low) and RPBE 3%. Over both H and heavier atoms, 45 isotope shifts were 4.6% off. Most of the measured lines were read in abstracts, reviews and tables, and no mode in a gap of the host's bands was among them.", "known_error": "In 95 defects in oxides, nitrides and other crystals with wide gaps, a cell of about twice this size changed local modes by 0.5% on average and 2.6% at most, but for one that relaxed otherwise. A 2×2×2 k-mesh changed those of about 120 defects by 0.2% on average and 3% at most. Harder PAW files at 950 eV changed 115 defects' modes by 0.5% on average and 7% at most. Moving every atom changed three defects' by at most 0.2%. A mode near a band's edge can count as local in one cell and not in another, and one can be missed if it's weakly localised, above all in a gap, or if it lies mostly on a displaced neighbour. Under 1,000 cm⁻¹ HSE06's values, which come from its forces, are now and then rough. ", "definitions": "A local mode here lies outside the perfect crystal's phonon bands (over 1% above their top, or in a gap and 2.5% clear of them), and has at least 30% of its kinetic energy on the light atoms and their neighbours. The defect's other atoms may have modes of their own, which are given apart, and only where they were calculated and lie over 2% above the bands. The point group is that of the atoms within about 3 Å of the defect, to 0.05 Å. Modes that it makes degenerate are given as one, at their mean, since the cell's shape and its k-points can split them, and can lower the point group too. Wavenumbers are harmonic unless they're called anharmonic, and are for each element's commonest isotope. Whether a mode shows in infrared absorption or Raman scattering isn't calculated. A light atom's force constants and own wavenumbers are with every other atom held, along its three principal axes, and aren't lines of a spectrum. Its quartiles are those of the wavenumbers among which its kinetic energy along that axis is shared once all atoms move. Inside the host's bands these are rough, since they rest mostly on the perfect crystal's force constants, and are no sharp lines. A small v is a vacancy.", "notes": ["The partly guessed force constants suggest a further mode above the host's bands, on the defect's other atoms. It wasn't calculated, and may be false.", "PBEsol has no value for a mode that may mix strongly with others in that method, or that it found unstable."], "structure_in_r²SCAN": {"shape": "One Si lies between the sites, with 4 O at 1.58 to 1.84 Å. One H lies on a 2-fold site of O, with 1 Si at 1.47 Å. A 4-fold site of Si is empty, 1.39 Å from the Si and 1.73 Å from the H. The two empty sites are 1.62 Å apart. Those two atoms are 3.12 Å apart.", "point_group": "C1", "atoms_Å": {"H#1": "0.000 0.000 0.000", "Si#2": "0.442 -1.274 0.571", "Si#3": "-1.846 1.301 -2.150"}, "largest_force_left_eV/Å": 0.009}, "electrons_in_r²SCAN": {"net_spin_μB": 0, "least_gap_within_one_spin_at_the_k_point_eV": 6.72, "energies_of_other_net_spins_above_it_unrelaxed_eV": {"2 μB": 6.88}}, "top_of_the_host's_phonon_bands_in_r²SCAN": "1226 cm⁻¹, from the force constants of a perfect cell of 144 sites. Those lack the long-range field of the longest longitudinal optical waves, which may lie higher, or in a gap. Without that field a gap among the optical bands can also close, and a mode in it then isn't listed.", "local_modes": [{"r²SCAN_wavenumber_cm⁻¹": 2311, "degeneracy": 1, "lies": "89% above the host's phonon bands", "motion": "It mainly stretches Si#2–H#1.", "shares_of_its_kinetic_energy": {"H#1": 0.97, "Si#2": 0.03}, "moves_for_a_longest_of_1": {"H#1": "-0.30 0.87 -0.39"}, "changes_of_bonds_with_those_moves": {"H#1–Si#2": 1.03}, "direction_of_H#1's_move": "67° from the c axis", "isotopes_in_r²SCAN": [{"change": "D in place of H at H#1", "wavenumber_cm⁻¹": 1663, "shift_cm⁻¹": -648.4, "ratio_of_H's_to_D's": 1.39}, {"change": "³⁰Si in place of ²⁸Si at Si#2", "wavenumber_cm⁻¹": 2309, "shift_cm⁻¹": -2.5}], "anharmonic_in_r²SCAN": {"fundamental_cm⁻¹": 2248, "change_from_the_harmonic_%": -2.7, "first_overtone_cm⁻¹": 4435, "fundamental_with_D_cm⁻¹": 1630, "ratio_of_H's_to_D's": 1.379, "change_in_Si#2–H#1_in_Å_and_energy_in_eV": ["-0.312 1.521", "-0.156 0.294", "0.000 0.000", "0.156 0.187", "0.312 0.609", "0.468 1.138"]}, "by_method_cm⁻¹": {"r²SCAN": 2311, "HSE06": 2329, "PBEsol": 2246, "RPBE": 2311}, "methods'_range_as_%_of_their_mean": 3.6}, {"r²SCAN_wavenumber_cm⁻¹": 895, "degeneracy": 1, "lies": "in the gap between the host's phonon bands, from 861 to 1062 cm⁻¹, but so near them that the longest longitudinal optical waves, which the cell lacks, may reach it", "motion": "H#1 moves across its bond to Si#2: a bend, or wag.", "shares_of_its_kinetic_energy": {"H#1": 0.64, "Si#2": 0.21}, "moves_for_a_longest_of_1": {"H#1": "0.27 0.47 0.84", "Si#2": "-0.03 -0.05 -0.09"}, "direction_of_H#1's_move": "33° from the c axis", "isotopes_in_r²SCAN": [{"change": "D in place of H at H#1", "no_value": "It then mixes with other modes, or no longer counts as local."}, {"change": "³⁰Si in place of ²⁸Si at Si#2", "wavenumber_cm⁻¹": 888, "shift_cm⁻¹": -6.1}], "by_method_cm⁻¹": {"r²SCAN": 895, "HSE06": 892, "RPBE": 872}, "methods'_range_as_%_of_their_mean": 2.6}], "light_atoms_in_r²SCAN": [{"atom": "H#1", "neighbours_Å": {"Si#2": 1.465}, "principal_axes": [{"axis": "-0.30 0.87 -0.39", "force_constant_eV/Å²": 19.2, "own_wavenumber_cm⁻¹": 2274, "quartiles_cm⁻¹": [2310, 2310, 2310]}, {"axis": "0.15 0.45 0.88", "force_constant_eV/Å²": 2.67, "own_wavenumber_cm⁻¹": 848, "quartiles_cm⁻¹": [770, 890, 890]}, {"axis": "0.94 0.21 -0.27", "force_constant_eV/Å²": 2.53, "own_wavenumber_cm⁻¹": 827, "quartiles_cm⁻¹": [790, 880, 880]}], "harmonic_zero_point_energy_saved_by_D_meV": 70}], "bonds_by_method_Å": {"H#1–Si#2": {"r²SCAN": 1.465, "HSE06": 1.464, "PBEsol": 1.48, "RPBE": 1.468}}, "host_crystal": {"primitive_cell_Å": ["4.9192 0.0000 0.0000", "-2.4596 4.2602 0.0000", "0.0000 0.0000 5.4160"], "supercell_matrices": {"72 sites": [[-1, -2, -1], [1, 2, -1], [2, 0, -1]]}}, "run_times": ["r²SCAN relaxation, force constants and local modes, in VASP, in the small cell (72 atoms): 1,568 s on 16 vCPUs (Intel Xeon).", "HSE06 relaxation and displacements, in VASP, in the small cell (72 atoms): 3,731 s on 16 vCPUs (AMD EPYC).", "PBEsol relaxation and displacements, in VASP, in the small cell (72 atoms): 354 s on 16 vCPUs (AMD EPYC).", "RPBE relaxation and displacements, in VASP, in the small cell (72 atoms): 468 s on 16 vCPUs (AMD EPYC).", "r²SCAN single point at another spin, in VASP, in the small cell (72 atoms): 153 s on 16 vCPUs (AMD EPYC)."]}